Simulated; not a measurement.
{"material": "F-43m GaP(110) on P2₁3 RuSi(110)", "family": "junctions of semiconductors and insulators", "design": {"substrate": "RuSi", "film": "GaP", "fit": 1}, "method": "One abrupt interface between two stoichiometric slabs in vacuum, at 0 K, with the film strained to the substrate. Indices are on the axes of each space group's standard setting. Each crystal was relaxed beforehand in r²SCAN+rVV10 in VASP. The learned potential PET-MAD ranked its faces and endings, and with D3 chose the arrangement, and but for magnetic metals and some other magnets set the film's thinning and inner displacements and each slab's far face, which DFT holds as they are. r²SCAN+rVV10 in our DFT code (PAW, 480 eV, dipole correction) relaxed up to 6 Å on each side of the interface, and the same atoms of each slab alone, for up to three pairs of endings. The values are those of the pair with the highest work of separation less the cost of its two cuts, which is the potential's less what the bare slabs gain in DFT. Band edges are those of the unstrained bulk crystals in HSE06, plus any spin–orbit shift from r²SCAN in VASP, lined up by the atoms' potentials in each slab's middle, and followed to the interface along any field there.", "check_against_measurements": {"summary": "The valence offsets were compared with published measurements on 103 pairs, whatever face was measured, and the conduction offsets on 40, many of them derived from measured gaps. They were 0.91 and 0.93 eV off (root mean square). Half of the valence offsets were within 0.38 eV, but 19 missed by over 1 eV, and the worst by 3.9 eV. Sorted afterwards, those with a face that is said to be made neutral by a partly filled plane, or with a warning of a field, did no better than predicting no change, and those with a gap of over 6 eV were about 1.2 eV off. The work and the dipole are unchecked. About a fifth of the library was added after this comparison: most of its magnets, ordered alloys and semimetals, every crystal of over 24 atoms, and those with Pr, Nd or a noble gas.", "properties": {"valence offset": {"bar": "missed, with a mean error in a change of 0.92 eV, against a bar of 0.35 and 1.76 for predicting no change", "least_change_taken_as_resolved": "0.95 eV"}, "conduction offset": {"bar": "missed, with a mean error in a change of 0.70 eV, against a bar of 0.35 and 1.42 for predicting no change", "least_change_taken_as_resolved": "0.95 eV"}}}, "known_limit": "Our DFT code often warns that a k-mesh, which is shifted off Γ, lacks the crystal's symmetry. For 107 bulk crystals with that warning, the HSE06 gaps were within 0.1 eV of VASP's. Its effect on the slabs is untested.", "warnings": ["Nothing tests how far the two crystals would react in time, or whether this interface could be grown. Other faces, endings or oxygen contents can give very different values."], "caution": "Some of these results are doubtful; see the notes after them.", "substrate": {"formula": "RuSi", "space_group": "P2_13", "lattice_lengths_A": [4.701, 4.701, 4.701], "face": "(110)", "cells_in_the_ending": 1, "outer_planes_before_relaxing": "Si, RuSi at 0.6 Å, Ru₂ at 1.4 Å, RuSi at 2.2 Å", "on_the_relaxed_bare_face": "each element's outermost atom lies at a depth of 0.0 Å for Si and 0.5 Å for Ru", "hse06_gap_eV": 0.7, "r2scan_rvv10_gap_without_spin_orbit_coupling_eV": 0.3, "spin_orbit_coupling_included": true, "bare_ionisation_energy_eV": 5.52, "bare_electron_affinity_eV": 4.82}, "film": {"formula": "GaP", "space_group": "F-43m", "lattice_lengths_A": [5.434, 5.434, 5.434], "face": "(110)", "cells_in_the_ending": 1, "outer_planes_before_relaxing": "GaP, GaP at 1.9 Å", "on_the_relaxed_bare_face": "each element's outermost atom lies at a depth of 0.0 Å for P and 0.6 Å for Ga", "note": "The lattice lengths are the unstrained crystal's, and the bare levels the strained film's.", "hse06_gap_eV": 2.21, "r2scan_rvv10_gap_without_spin_orbit_coupling_eV": 1.79, "spin_orbit_coupling_included": true, "bare_ionisation_energy_eV": 5.73, "bare_electron_affinity_eV": 3.52}, "fit": "3 cells of GaP(110) on 2 of RuSi(110), with [1-1-2] along [1-10], in 62.5 Å² and 172 atoms; the film is strained by −0.1% and −0.1% in the plane and +0.2% along its normal", "values": {"valence_offset_eV": -0.98, "conduction_offset_eV": 0.54, "work_of_separation_J_per_m2": 1.88, "shortest_distance_across_A": 2.28, "interface_dipole_eV": -0.77, "alignment": "straddling (type I), with the lower conduction edge in RuSi and the higher valence edge in RuSi"}, "standard_errors": {}, "definitions": {"valence_offset_eV": "The film's valence edge less the substrate's.", "conduction_offset_eV": "The film's conduction edge less the substrate's.", "work_of_separation_J_per_m2": "The energy to part the interface into two relaxed slabs, with the film still strained.", "shortest_distance_across_A": "The shortest distance between an atom of the substrate and one of the film.", "interface_dipole_eV": "How far joining raises the film's levels against the substrate's, from where a common vacuum level puts them."}, "search": ["the learned potential PET-MAD, with D3's dispersion, relaxed 32 placings, and has a work of separation of 2.08 J/m² for this one", "RuSi ends, before relaxing and in one cell of its face, in Si, RuSi at 0.6 Å, Ru₂ at 1.4 Å, RuSi at 2.2 Å", "GaP ends, before relaxing and in one cell of its face, in GaP, GaP at 1.9 Å"], "other_endings": [], "bonding": "shortest distance across 2.28 Å (P–Si, the film's atom first); contacts within 1.17 times their covalent radii and 0.7 Å of both atoms' shortest: P–Si 6.4 per nm² at 2.28–2.46 Å, Ga–Si 3.2 per nm² at 2.37–2.67 Å, P–Ru 6.4 per nm² at 2.40–2.72 Å, Ga–Ru 11.2 per nm² at 2.48–3.00 Å", "structure": {"cell_A": [[0.0, 6.648, 0.0], [-9.402, 0.0, 0.0], [0.0, 0.0, 56.0]], "symbols": "Si Ru Si Ru Ru Ru Si Si Si Ru Si Ru Ru Ru Si Si Si Ru Si Ru Ru Ru Si Si Si Ru Si Ru Ru Ru Si Si Si Ru Si Ru Ru Ru Si Si Si Ru Si Ru Ru Ru Si Si Si Ru Si Ru Ru Ru Si Si Si Ru Si Ru Ru Ru Si Si Si Ru Si Ru Ru Ru Si Si Si Ru Si Ru Ru Ru Si Si Si Ru Si Ru Ru Ru Si Si Si Ru Si Ru Ru Ru Si Si Si Ru Si Ru Ru Ru Si Si Si Ru Si Ru Ru Ru Si Si Ga P Ga P Ga P Ga P Ga P Ga P Ga P Ga P Ga P Ga P Ga P Ga P Ga P Ga P Ga P Ga P Ga P Ga P Ga P Ga P Ga P Ga P Ga P Ga P Ga P Ga P Ga P Ga P Ga P Ga P", "substrate_atoms": 112, "positions_from_the_learned_potential_A": [[-1.86, 3.23, 7.38], [-4.18, 2.63, 7.91], [-2.81, 0.64, 8.05], [-0.48, 0.1, 8.65], [-2.8, 5.0, 8.78], [-1.78, 2.42, 9.59], [-0.39, 4.45, 9.32], [-4.26, 1.73, 10.12], [-1.91, 6.61, 10.57], [-4.16, 5.86, 11.16], [-2.75, 3.95, 11.16], [-0.56, 3.34, 11.98], [-2.9, 1.66, 12.05], [-1.79, 5.78, 12.82], [-0.41, 1.08, 12.82], [-4.29, 4.99, 13.41], [-1.94, 3.32, 13.9], [-4.14, 2.53, 14.49], [-2.76, 0.58, 14.49], [-0.56, 0.0, 15.28], [-2.92, 4.99, 15.35], [-1.79, 2.46, 16.15], [-0.41, 4.4, 16.15], [-4.29, 1.66, 16.73], [-1.94, 0.0, 17.23], [-4.14, 5.85, 17.81], [-2.76, 3.91, 17.81], [-0.56, 3.32, 18.61], [-2.92, 1.66, 18.67], [-1.79, 5.78, 19.47], [-0.41, 1.08, 19.47], [-4.29, 4.99, 20.06], [-1.94, 3.32, 20.55], [-4.14, 2.53, 21.13], [-2.76, 0.58, 21.13], [-0.56, 0.0, 21.93], [-2.92, 4.99, 22.0], [-1.79, 2.46, 22.8], [-0.41, 4.4, 22.8], [-4.29, 1.66, 23.38], [-1.94, 0.0, 23.87], [-4.14, 5.85, 24.46], [-2.76, 3.91, 24.46], [-0.56, 3.33, 25.21], [-2.9, 1.65, 25.31], [-1.83, 5.72, 26.12], [-0.42, 1.05, 26.11], [-4.21, 5.03, 26.76], [-1.91, 3.37, 27.18], [-4.09, 2.61, 27.75], [-2.74, 0.58, 27.72], [-0.43, 0.1, 28.44], [-2.8, 5.04, 28.95], [-1.74, 2.31, 29.46], [-0.47, 4.41, 29.28], [-4.19, 1.64, 29.9], [-6.56, 3.23, 7.38], [-8.88, 2.63, 7.91], [-7.51, 0.64, 8.05], [-5.18, 0.1, 8.65], [-7.5, 5.0, 8.78], [-6.48, 2.42, 9.59], [-5.09, 4.45, 9.32], [-8.96, 1.73, 10.12], [-6.61, 6.61, 10.57], [-8.86, 5.86, 11.16], [-7.45, 3.95, 11.16], [-5.26, 3.34, 11.98], [-7.6, 1.66, 12.05], [-6.49, 5.78, 12.82], [-5.11, 1.08, 12.82], [-8.99, 4.99, 13.41], [-6.64, 3.32, 13.9], [-8.84, 2.53, 14.49], [-7.46, 0.58, 14.49], [-5.27, 0.0, 15.28], [-7.62, 4.99, 15.35], [-6.49, 2.46, 16.15], [-5.11, 4.4, 16.15], [-8.99, 1.66, 16.73], [-6.64, 0.0, 17.23], [-8.84, 5.85, 17.81], [-7.46, 3.91, 17.81], [-5.27, 3.32, 18.61], [-7.62, 1.66, 18.67], [-6.49, 5.78, 19.47], [-5.11, 1.08, 19.47], [-8.99, 4.99, 20.06], [-6.64, 3.32, 20.55], [-8.84, 2.53, 21.13], [-7.46, 0.58, 21.13], [-5.27, 0.0, 21.93], [-7.62, 4.99, 22.0], [-6.49, 2.46, 22.8], [-5.11, 4.4, 22.8], [-8.99, 1.66, 23.38], [-6.64, 0.0, 23.87], [-8.84, 5.85, 24.46], [-7.46, 3.91, 24.46], [-5.24, 3.34, 25.24], [-7.61, 1.66, 25.3], [-6.48, 5.77, 26.11], [-5.11, 1.09, 26.11], [-8.96, 5.06, 26.72], [-6.59, 3.37, 27.15], [-8.81, 2.67, 27.64], [-7.48, 0.57, 27.78], [-5.19, 0.01, 28.5], [-7.56, 4.96, 28.73], [-6.52, 2.36, 29.36], [-5.16, 4.41, 29.26], [-8.74, 2.01, 29.79], [-0.34, 3.97, 48.02], [-8.83, 1.93, 48.62], [-0.11, 0.95, 46.57], [-8.74, 5.38, 46.48], [-0.12, 4.27, 44.55], [-8.75, 2.04, 44.59], [-0.12, 0.96, 42.65], [-8.73, 5.39, 42.65], [-0.12, 4.28, 40.72], [-8.73, 2.06, 40.72], [-0.12, 0.96, 38.8], [-8.73, 5.39, 38.8], [-0.12, 4.28, 36.87], [-8.73, 2.06, 36.87], [-0.13, 0.94, 34.99], [-8.71, 5.38, 34.96], [-9.4, 4.23, 33.05], [-8.75, 1.98, 33.06], [-0.5, 0.7, 31.4], [-8.68, 5.33, 31.05], [-3.47, 6.18, 48.02], [-2.56, 4.15, 48.62], [-3.25, 3.17, 46.57], [-2.47, 0.95, 46.48], [-3.26, 6.48, 44.55], [-2.48, 4.26, 44.59], [-3.25, 3.17, 42.65], [-2.47, 0.95, 42.65], [-3.25, 6.5, 40.72], [-2.47, 4.28, 40.72], [-3.25, 3.17, 38.8], [-2.47, 0.95, 38.8], [-3.25, 6.5, 36.87], [-2.47, 4.28, 36.87], [-3.25, 3.15, 34.98], [-2.49, 0.95, 34.9], [-3.31, 6.47, 32.98], [-2.35, 4.34, 33.17], [-2.94, 3.7, 31.07], [-2.66, 0.14, 30.63], [-6.61, 1.75, 48.02], [-5.7, 6.36, 48.62], [-6.38, 5.38, 46.57], [-5.6, 3.17, 46.48], [-6.39, 2.05, 44.55], [-5.61, 6.47, 44.59], [-6.38, 5.39, 42.65], [-5.6, 3.17, 42.65], [-6.38, 2.06, 40.72], [-5.6, 6.49, 40.72], [-6.38, 5.39, 38.8], [-5.6, 3.17, 38.8], [-6.38, 2.06, 36.87], [-5.6, 6.49, 36.87], [-6.38, 5.41, 34.92], [-5.6, 3.2, 35.0], [-6.36, 2.02, 33.15], [-5.66, 6.46, 32.9], [-6.55, 6.6, 30.62], [-5.32, 3.08, 31.31]], "relaxed_positions_A": [[-1.86, 3.23, 7.38], [-4.18, 2.63, 7.91], [-2.81, 0.64, 8.05], [-0.48, 0.1, 8.65], [-2.8, 5.0, 8.78], [-1.78, 2.42, 9.59], [-0.39, 4.45, 9.32], [-4.26, 1.73, 10.12], [-1.91, 6.61, 10.57], [-4.16, 5.86, 11.16], [-2.75, 3.95, 11.16], [-0.56, 3.34, 11.98], [-2.9, 1.66, 12.05], [-1.79, 5.78, 12.82], [-0.41, 1.08, 12.82], [-4.29, 4.99, 13.41], [-1.94, 3.32, 13.9], [-4.14, 2.53, 14.49], [-2.76, 0.58, 14.49], [-0.56, 0.0, 15.28], [-2.92, 4.99, 15.35], [-1.79, 2.46, 16.15], [-0.41, 4.4, 16.15], [-4.29, 1.66, 16.73], [-1.94, 0.0, 17.23], [-4.14, 5.85, 17.81], [-2.76, 3.91, 17.81], [-0.56, 3.32, 18.61], [-2.92, 1.66, 18.67], [-1.79, 5.78, 19.47], [-0.41, 1.08, 19.47], [-4.29, 4.99, 20.06], [-1.94, 3.32, 20.55], [-4.14, 2.53, 21.13], [-2.76, 0.58, 21.13], [-0.56, 0.0, 21.93], [-2.92, 4.99, 22.0], [-1.79, 2.46, 22.8], [-0.41, 4.4, 22.8], [-4.29, 1.66, 23.38], [-1.94, 0.0, 23.87], [-4.14, 5.85, 24.46], [-2.76, 3.91, 24.46], [-0.57, 3.33, 25.23], [-2.9, 1.66, 25.33], [-1.83, 5.75, 26.1], [-0.4, 1.06, 26.13], [-4.23, 5.03, 26.76], [-1.93, 3.4, 27.2], [-4.11, 2.6, 27.76], [-2.72, 0.59, 27.76], [-0.43, 0.12, 28.43], [-2.83, 5.08, 28.93], [-1.73, 2.35, 29.42], [-0.47, 4.43, 29.33], [-4.22, 1.63, 29.93], [-6.56, 3.23, 7.38], [-8.88, 2.63, 7.91], [-7.51, 0.64, 8.05], [-5.18, 0.1, 8.65], [-7.5, 5.0, 8.78], [-6.48, 2.42, 9.59], [-5.09, 4.45, 9.32], [-8.96, 1.73, 10.12], [-6.61, 6.61, 10.57], [-8.86, 5.86, 11.16], [-7.45, 3.95, 11.16], [-5.26, 3.34, 11.98], [-7.6, 1.66, 12.05], [-6.49, 5.78, 12.82], [-5.11, 1.08, 12.82], [-8.99, 4.99, 13.41], [-6.64, 3.32, 13.9], [-8.84, 2.53, 14.49], [-7.46, 0.58, 14.49], [-5.27, 0.0, 15.28], [-7.62, 4.99, 15.35], [-6.49, 2.46, 16.15], [-5.11, 4.4, 16.15], [-8.99, 1.66, 16.73], [-6.64, 0.0, 17.23], [-8.84, 5.85, 17.81], [-7.46, 3.91, 17.81], [-5.27, 3.32, 18.61], [-7.62, 1.66, 18.67], [-6.49, 5.78, 19.47], [-5.11, 1.08, 19.47], [-8.99, 4.99, 20.06], [-6.64, 3.32, 20.55], [-8.84, 2.53, 21.13], [-7.46, 0.58, 21.13], [-5.27, 0.0, 21.93], [-7.62, 4.99, 22.0], [-6.49, 2.46, 22.8], [-5.11, 4.4, 22.8], [-8.99, 1.66, 23.38], [-6.64, 0.0, 23.87], [-8.84, 5.85, 24.46], [-7.46, 3.91, 24.46], [-5.25, 3.33, 25.25], [-7.61, 1.66, 25.3], [-6.49, 5.77, 26.1], [-5.1, 1.08, 26.13], [-8.98, 5.06, 26.72], [-6.6, 3.38, 27.16], [-8.8, 2.63, 27.66], [-7.48, 0.57, 27.77], [-5.22, 0.02, 28.52], [-7.6, 4.98, 28.7], [-6.53, 2.39, 29.38], [-5.18, 4.43, 29.3], [-8.77, 1.96, 29.82], [-0.39, 3.94, 48.06], [-8.88, 1.9, 48.66], [-0.16, 0.92, 46.61], [-8.78, 5.35, 46.52], [-0.17, 4.24, 44.59], [-8.8, 2.01, 44.63], [-0.16, 0.92, 42.69], [-8.78, 5.35, 42.69], [-0.16, 4.25, 40.77], [-8.78, 2.03, 40.77], [-0.16, 0.92, 38.84], [-8.78, 5.35, 38.84], [-0.16, 4.25, 36.92], [-8.78, 2.03, 36.92], [-0.18, 0.9, 35.03], [-8.76, 5.34, 35.01], [-9.44, 4.16, 33.1], [-8.79, 1.92, 33.09], [-0.47, 0.57, 31.39], [-8.66, 5.23, 31.12], [-3.52, 6.15, 48.06], [-2.61, 4.12, 48.66], [-3.3, 3.14, 46.61], [-2.51, 0.92, 46.52], [-3.3, 6.45, 44.59], [-2.53, 4.23, 44.63], [-3.3, 3.14, 42.69], [-2.51, 0.92, 42.69], [-3.3, 6.46, 40.77], [-2.51, 4.25, 40.77], [-3.3, 3.14, 38.84], [-2.51, 0.92, 38.84], [-3.3, 6.46, 36.92], [-2.51, 4.25, 36.92], [-3.29, 3.13, 35.0], [-2.54, 0.92, 34.95], [-3.38, 6.45, 33.02], [-2.39, 4.31, 33.19], [-2.99, 3.72, 31.06], [-2.67, 0.15, 30.73], [-6.65, 1.72, 48.06], [-5.74, 6.33, 48.66], [-6.43, 5.35, 46.61], [-5.65, 3.14, 46.52], [-6.44, 2.02, 44.59], [-5.66, 6.44, 44.63], [-6.43, 5.36, 42.69], [-5.65, 3.14, 42.69], [-6.43, 2.03, 40.77], [-5.65, 6.46, 40.77], [-6.43, 5.36, 38.84], [-5.65, 3.14, 38.84], [-6.43, 2.03, 36.92], [-5.65, 6.46, 36.92], [-6.44, 5.39, 34.95], [-5.64, 3.18, 35.04], [-6.41, 2.0, 33.18], [-5.72, 6.43, 32.92], [-6.61, 6.63, 30.61], [-5.35, 3.1, 31.35]], "largest_force_eV_per_A": 0.073}, "notes_on_the_results": {"warnings": ["Alone, the slab of RuSi has states deep in its gap, as a face that isn't fully reconstructed does. Its bare levels, the dipole and the work may therefore be far from a real surface's, and so may the line-up where the crystals hardly bond.", "The joined cell has next to no gap in r²SCAN, so the offsets depend on how the states there are filled.", "The joined cell has rearranged, moving an atom of Ga in GaP by 1.4 Å, and another search could end elsewhere."]}, "run_times": ["structure search with the learned potential PET-MAD and D3 (172 atoms): 360 s on 16 vCPUs (Intel Xeon).", "r²SCAN+rVV10 potentials and edges of a bulk crystal in our DFT code, 2 runs (2 to 8 atoms): 3 to 6 s each on 16 vCPUs (AMD EPYC).", "HSE06 band edges of a bulk crystal in our DFT code, 2 runs (2 to 8 atoms): 8 to 9 s each on 16 vCPUs (AMD EPYC, Intel Xeon).", "r²SCAN+rVV10 relaxation of a slab in our DFT code, 3 runs (60 to 172 atoms): 30 to 826 s each on 16 vCPUs (AMD EPYC, Intel Xeon).", "r²SCAN+rVV10 single point of a slab in our DFT code, 3 runs (60 to 172 atoms): 28 to 187 s each on 16 vCPUs (AMD EPYC)."]}